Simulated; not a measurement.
{"series": "Competing phases: perovskite ATiO₃ with 4 Sr for A and 4 Hf for Ti in 8 formula units, with its cations in a quasi-random order, stress-free", "what_changes": "A", "about": "These values are gathered from the members' own records, and the series may have further members that aren't given here. A pair of members is compared in the methods that have both. The methods disagree on it if two put it in opposite orders, each by more than any stated margin, and it's otherwise too close to tell if one is within that margin. Signs are counted likewise. A percentage is null where the mean size is within the margin. Agreement between methods doesn't show that they're right.", "quantities": [{"quantity": "its energy over the compounds into which it could split, in meV per formula unit", "methods_and_checks": ["DFT in VASP at 0 K, in small ordered cells, from structures that the learned potential PET-MAD proposed. Each functional has its own relaxations, but for HSE06, which is on the r²SCAN+rVV10 structures. For such cells it has no check against measurements. A doped cell is one arrangement in one shape of cell, either of which can decide the sign of a change."], "members": [{"member": "Ba", "note": "As the cell repeats, its added Sr and Hf atoms form an endless network of sites under 4 Å apart.", "r²SCAN+rVV10": 39.0, "PBEsol": 54.9, "LDA": 65.0, "HSE06": 32.7}, {"member": "Ca", "note": "As the cell repeats, its added Sr and Hf atoms form an endless network of sites under 4 Å apart. ", "r²SCAN+rVV10": 120.9, "PBEsol": 112.6, "LDA": 126.7, "HSE06": 115.4}], "agreement": {"margin": 1.5, "all methods": {"on_each_member's_sign": {"agree": 2, "disagree": 0}, "on_each_pair's_order": {"agree": 1, "disagree": 0}}, "PBEsol against r²SCAN+rVV10": {"on_each_member's_sign": {"agree": 2, "disagree": 0}, "on_each_pair's_order": {"agree": 1, "disagree": 0}, "mean_difference": 3.8, "mean_absolute_difference_as_percent_of_the_mean_size": 15.1, "mean_absolute_difference_in_changes_between_members_as_percent_of_their_mean_size": 29.5}, "LDA against r²SCAN+rVV10": {"on_each_member's_sign": {"agree": 2, "disagree": 0}, "on_each_pair's_order": {"agree": 1, "disagree": 0}, "mean_difference": 15.9, "mean_absolute_difference_as_percent_of_the_mean_size": 19.9, "mean_absolute_difference_in_changes_between_members_as_percent_of_their_mean_size": 24.7}, "HSE06 against r²SCAN+rVV10": {"on_each_member's_sign": {"agree": 2, "disagree": 0}, "on_each_pair's_order": {"agree": 1, "disagree": 0}, "mean_difference": -5.9, "mean_absolute_difference_as_percent_of_the_mean_size": 7.4, "mean_absolute_difference_in_changes_between_members_as_percent_of_their_mean_size": 1.0}}}]}